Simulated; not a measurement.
{"formula": "ScTi2Sb", "space_group": "Cmcm", "property": "magnetic ordering temperature, exchange couplings and magnons", "method": {"name": "r²SCAN linear response, with a classical Monte Carlo", "program": "The DFT code and UppASD 6.0.2"}, "notes": ["The spins are turned slightly, with all the electrons free to relax, and the energy is mapped on E = −Σ J e·e over pairs of unit vectors, so a positive J favours parallel spins.", "The model leaves out anisotropy, which can hold a collinear order against a small gain.", "The Curie–Weiss temperature is much rougher than an ordering temperature, and can have the wrong sign where couplings compete.", "A coupling's neighbours are the number of such pairs that an atom of its first site has, on average.", "An element's sites are numbered as they come in the structure.", "The values leave out spin–orbit coupling."], "caution": "Some of these results are doubtful; see the notes after them.", "structure": {"cell": {"a": 4.032, "b": 19.91, "c": 4.028}, "sites": [["Sc", "4c", 0, 0.1926, 0.25], ["Ti", "4c", 0, 0.5517, 0.25], ["Ti", "4c", 0, 0.9476, 0.25], ["Sb", "4c", 0, 0.3402, 0.25]], "relaxed_in": "r²SCAN", "starting_structure": "a guess, made by putting other elements into another crystal's structure, and relaxing or resizing it with learned potentials"}, "values": {"neel_temperature_K": 92, "mean_field_temperature_K": 294, "curie_weiss_temperature_K": -399, "model_keeps_the_order": false, "magnon_bandwidth_meV": null, "mean_spins_with_what_they_induce_μB": {"Ti1": 1.04, "Ti2": 0.74}, "chief_couplings": [{"pair": "Ti1–Ti2", "distance_Å": 2.85, "neighbours": 4, "spins": "parallel", "J_meV": -1.9}, {"pair": "Ti1–Ti2", "distance_Å": 2.89, "neighbours": 2, "spins": "opposed", "J_meV": -19.1}, {"pair": "Ti1–Ti2", "distance_Å": 8.85, "neighbours": 4, "spins": "opposed", "J_meV": 0.5}, {"pair": "Ti1–Ti1", "distance_Å": 2.88, "neighbours": 2, "spins": "opposed", "J_meV": -36.7}, {"pair": "Ti1–Ti1", "distance_Å": 4.03, "neighbours": 4, "spins": "parallel", "J_meV": -6.4}, {"pair": "Ti1–Ti1", "distance_Å": 6.38, "neighbours": 2, "spins": "opposed", "J_meV": -2.0}, {"pair": "Ti2–Ti2", "distance_Å": 2.9, "neighbours": 2, "spins": "opposed", "J_meV": -9.6}, {"pair": "Ti2–Ti2", "distance_Å": 4.03, "neighbours": 4, "spins": "parallel", "J_meV": -2.8}]}, "ground_state": {"method": "r²SCAN", "program": "dft", "energy_above_hull_meV_per_atom": 0, "magnetic_order": "antiferromagnetic", "kind_of_order_is_decided_in_this_method": false}, "notes_on_the_results": {"notes": ["The state that began with all its spins parallel has lost its moments, and lies 4.0 meV per spin above this order in r²SCAN, which is far less than parallel spins do in the model. So its spins don't follow the model, and none of these values can be relied on.", "In this calculation it is a metal.", "All of one atom's couplings add up to: Ti1 +90.8, Ti2 +39.2 meV. In such a sum each counts as positive where it favours this order. The model fades them out between 12 and 24 Å, and each sum is of the faded ones, though the chief couplings are given whole. In the model, parallel spins lie 80 meV per spin above this order, with the structure held.", "Cooled in UppASD, the model ends in another collinear order, 0.28 meV per spin below this order. That gain is 0.9% of the cooled state's energy. In that state the Ti1–Ti2 pairs at 8.85 Å that are opposed in this order have a mean cosine of +1.00, and the Ti1–Ti2 pairs at 9.73 Å that are opposed in this order have a mean cosine of +1.00.", "In a classical Monte Carlo (UppASD) the cooled state orders at 92 K, against 294 K in mean field. That state isn't the collinear order that was calculated, but is nearly level with it and has no net moment either, so its temperatures are taken for the crystal's. Moments this small change their size as they turn, which the model leaves out, so the temperatures may be wrong by a factor of two or more. Couplings that oppose this order cancel 40% of those that favour it. The Monte Carlo's figure is sensitive to errors in that share.", "The response is on a k-mesh of 540 points, with a smearing of 0.1 eV.", "A metal's distant couplings converge slowly. In our test on 142 metals of up to 16 atoms, by the force theorem, a k-mesh 1.5 times as fine, with the couplings faded out by 36 Å, changed the mean-field temperature by a median 1%. It changed those stiffnesses and magnon speeds that we would give as values by a median 3%, and one in ten by over 14%, and it reversed the order's stability against small turns in 9 of the metals.", "The remaining notes are on the crystal's structure and ground state.", "The magnetic order is undecided, since the lowest states are too close to rank with confidence. DFT often gives a metal weak moments that the real one lacks, so this one's may not be real."]}, "run_times": {"this_property": ["r²SCAN single point (8 atoms, 100 k-points, spin-polarised, light settings): 22 s on 4 vCPUs (AMD EPYC).", "r²SCAN single point with exchange couplings (8 atoms, 540 k-points, spin-polarised): 13 min on 16 vCPUs (Intel Xeon).", "UppASD, classical Heisenberg Monte Carlo temperature scan with the model's ground state (4 spins and 2,896 couplings per cell, supercells of some thousands of spins): 8.3 min on 4 vCPUs (AMD EPYC).", "Together these used 4.0 vCPU-hours."]}}